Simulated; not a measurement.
{"subject": "Segregation of Pd to the Σ5 (310)[001] symmetric tilt boundary of Ir (fcc)", "series": ["Guests at the Σ5 (310)[001] symmetric tilt boundary of Ir (fcc), in which the guest changes", "Pd at the grain boundaries of Ir (fcc), in which the boundary changes", "Pd at the Σ5 (310)[001] symmetric tilt boundary of fcc metals, in which the host changes"], "method": "Plane-wave PAW r²SCAN, at a cutoff of 570 eV, with no spin–orbit coupling, zero-point energy or entropy. The periodic cell has 176 sites and one guest for every 0.94 nm² of the boundary, 9.8 Å from its images. Its size is fixed, and its second boundary, whose atoms are held, is 13.8 Å away. The learned potential PET-MAD proposed forms at the boundary from 21 starts. r²SCAN relaxed 6 of those forms, mostly the likeliest to be lowest. The perfect crystal, in a cell of 108 sites, was searched likewise. The starts had the guest both on sites and in holes, and an atom that it replaces goes to the perfect crystal. A guest beside a vacancy wasn't tried, and a large one may lie lower there. Relaxations ran to 0.015 eV/Å, looser than the program's default, on 4 k-points with a Gaussian smearing of 0.25 eV. Each energy is a single point on 23 k-points, at a smearing of 0.15 eV, with a search for lower electronic states, extrapolated to no smearing. In those the program solves a few k-points and interpolates to the rest, which isn't its default, and the search's trials take a coarser mesh. The other cells' meshes are about as dense. The other methods are such single points on r²SCAN's lowest structures, scaled to their own volume of Ir: PBEsol (360 eV, lengths × 0.9959) and RPBE (360 eV, lengths × 1.011). Neighbours are an element's atoms up to 1.25 times as far as its nearest. A segregation energy is a form's energy less that of the guest's lowest form in the perfect crystal, so a negative one means that the boundary binds it. Whether the guest would dissolve or precipitate isn't tested.", "known_errors": "In our tests on 14 cases in metals, twice the area moved the lowest segregation energy by 0.04 eV on average (6% of the mean size, and at most 0.20 eV), and the change in the work of separation by 0.05 eV on average (5% of the mean size, and at most 0.39 eV). Harder searches on other potentials found a form over 0.05 eV lower, in the bulk or at the boundary, in none of 40 random cases, and on the faces in 1 of 40.", "lab_check": "This sort missed its lab check, of segregation energies in metals. Differences between guests' enthalpies in one metal were off by 0.43 eV, or 139% of their measured size. The median of three of our higher-energy boundaries stood for a polycrystal. Ours is the lowest site's energy at 0 K, while a measurement is made hot, and averages over many sites.", "clean_boundary": {"method": "r²SCAN", "crystal": "fcc", "sigma": 5, "disorientation_deg": 36.87, "energy_J_m2": 1.66, "excess_volume_A": 0.41, "work_of_separation_J_m2": 5.01, "roomiest_hole_radius_A": 2.13, "roomiest_hole_radius_in_the_bulk_A": 1.92, "repeat_in_coincidence_cells": 1, "found_by": "A search of 1,660 trials on interatomic potentials, ranked by the learned PET-MAD, varied the grains' slide, the boundary's number of atoms and its repeat, at the crystal's composition. r²SCAN relaxed the lowest candidates, and this is the lowest of those that ended soundly, or the simplest that ties with it."}, "in_the_perfect_crystal": [{"form": "in place of Ir", "r²SCAN": {"site_without_the_guest": {"neighbours": "12 Ir at a mean 2.72 Å", "Voronoi_volume_A3": 14.2}, "guest_to_neighbours_A": {"Ir": [2.74, 2.74, 2.74, 2.74, 2.74, 2.74, 2.74, 2.74, 2.74, 2.74, 2.74, 2.74]}, "guest_Voronoi_volume_A3": 14.5, "largest_move_of_the_host_A": 0.02, "guest_Bader_charge_e": 0.05}}], "at_the_boundary": [{"form": "in place of Ir, 1.1 Å from the plane (the roomiest site)", "such_places_per_nm2": 8.56, "r²SCAN": {"site_without_the_guest": {"neighbours": "10 Ir at a mean 2.75 Å", "Voronoi_volume_A3": 16.6}, "guest_to_neighbours_A": {"Ir": [2.75, 2.75, 2.78, 2.79, 2.79, 2.79, 2.82, 2.82, 2.86, 2.88, 3.29]}, "guest_Voronoi_volume_A3": 17.2, "largest_move_of_the_host_A": 0.07, "guest_Bader_charge_e": 0.09, "segregation_energy_eV": -0.62}}, {"form": "in place of Ir, 0.6 Å from the plane", "such_places_per_nm2": 8.56, "r²SCAN": {"site_without_the_guest": {"neighbours": "9 Ir at a mean 2.68 Å", "Voronoi_volume_A3": 15.4}, "guest_to_neighbours_A": {"Ir": [2.52, 2.66, 2.67, 2.67, 2.74, 2.79, 2.8, 2.83, 2.83]}, "guest_Voronoi_volume_A3": 16.0, "largest_move_of_the_host_A": 0.04, "guest_Bader_charge_e": -0.02, "segregation_energy_eV": -0.1}}, {"form": "in place of Ir, 2.9 Å from the plane", "such_places_per_nm2": 8.56, "r²SCAN": {"site_without_the_guest": {"neighbours": "12 Ir at a mean 2.71 Å", "Voronoi_volume_A3": 14.2}, "guest_to_neighbours_A": {"Ir": [2.69, 2.69, 2.73, 2.73, 2.74, 2.74, 2.74, 2.74, 2.75, 2.75, 2.76, 2.76]}, "guest_Voronoi_volume_A3": 14.5, "largest_move_of_the_host_A": 0.03, "guest_Bader_charge_e": 0.04, "segregation_energy_eV": -0.07}}, {"form": "in place of Ir, 1.8 Å from the plane", "such_places_per_nm2": 8.56, "r²SCAN": {"site_without_the_guest": {"neighbours": "10 Ir at a mean 2.67 Å", "Voronoi_volume_A3": 14.9}, "guest_to_neighbours_A": {"Ir": [2.51, 2.63, 2.69, 2.7, 2.71, 2.71, 2.73, 2.73, 2.78, 2.78]}, "guest_Voronoi_volume_A3": 15.3, "largest_move_of_the_host_A": 0.05, "guest_Bader_charge_e": 0.03, "segregation_energy_eV": -0.04}}, {"form": "in place of Ir, 2.3 Å from the plane", "such_places_per_nm2": 8.56, "r²SCAN": {"site_without_the_guest": {"neighbours": "11 Ir at a mean 2.70 Å", "Voronoi_volume_A3": 14.8}, "guest_to_neighbours_A": {"Ir": [2.64, 2.64, 2.71, 2.72, 2.72, 2.73, 2.73, 2.76, 2.76, 2.77, 2.82]}, "guest_Voronoi_volume_A3": 15.2, "largest_move_of_the_host_A": 0.06, "guest_Bader_charge_e": 0.07, "segregation_energy_eV": 0.0}}, {"form": "in place of Ir, 3.5 Å from the plane (the tightest site)", "such_places_per_nm2": 8.56, "r²SCAN": {"site_without_the_guest": {"neighbours": "12 Ir at a mean 2.71 Å", "Voronoi_volume_A3": 14.1}, "guest_to_neighbours_A": {"Ir": [2.68, 2.68, 2.72, 2.72, 2.73, 2.74, 2.74, 2.74, 2.76, 2.76, 2.76, 2.84]}, "guest_Voronoi_volume_A3": 14.5, "largest_move_of_the_host_A": 0.09, "guest_Bader_charge_e": 0.08, "segregation_energy_eV": 0.19}}], "lowest_form": {"segregation_energy_eV": {"r²SCAN": -0.62, "PBEsol": -0.56, "RPBE": -0.59}, "agreement": "The methods agree on the sign. In r²SCAN, PBEsol and RPBE the boundary binds the guest. They span 0.06 eV, or 10% of the largest."}, "cohesion": {"method": "The cell is parted at the weakest cut that was found for the clean boundary (others may be as weak) by 13 Å of vacuum, with a dipole correction, and relaxed. The change in the work of separation is the guest's energy on the faces less that in its lowest form at the boundary (Rice and Wang's measure), so a positive one strengthens it and a negative one embrittles it. This is ideal brittle parting, with no plasticity, and it matters only as far as the guest gathers there. r²SCAN relaxed 3 of the potential's forms on the faces. Some places that would also draw an added Ir atom out of the perfect crystal aren't counted for an added guest.", "lab_check": "This sort passed its lab check, of the sign of a guest's effect on cohesion in metals. Most of those measurements are loose, and the size of the change is unchecked.", "with_the_guest_in_its_lowest_form_on_or_just_under_either_face": {"form": "in place of Ir, 0.1 Å beyond the outermost plane of a face", "r²SCAN": {"site_without_the_guest": {"neighbours": "6 Ir at a mean 2.62 Å"}, "guest_to_neighbours_A": {"Ir": [2.68, 2.68, 2.7, 2.74, 2.74, 2.79]}, "largest_move_of_the_host_A": 0.04, "guest_Bader_charge_e": 0.03, "change_in_work_function_eV": -0.05, "segregation_energy_eV": -1.3}, "change_in_work_of_separation_eV_per_guest": {"r²SCAN": -0.68, "PBEsol": -0.72, "RPBE": -0.69}, "at_this_coverage": {"r²SCAN": {"J_m2": -0.12, "percent_of_the_clean_work": -2.3}}, "agreement": "The methods agree on the sign. In r²SCAN, PBEsol and RPBE it lowers the work of separation of the boundary. They span 0.04 eV, or 6% of the largest."}, "with_the_guest_left_where_that_cut_finds_it": {"form": "in place of Ir, 0.4 Å beneath the outermost plane of a face, though open to the vacuum", "r²SCAN": {"site_without_the_guest": {"neighbours": "8 Ir at a mean 2.67 Å"}, "guest_to_neighbours_A": {"Ir": [2.74, 2.74, 2.76, 2.76, 2.76, 2.76, 2.76, 2.76]}, "largest_move_of_the_host_A": 0.06, "guest_Bader_charge_e": 0.01, "change_in_work_function_eV": -0.06, "segregation_energy_eV": -0.86}, "change_in_work_of_separation_eV_per_guest": {"r²SCAN": -0.24, "PBEsol": -0.24, "RPBE": -0.25}, "at_this_coverage": {"r²SCAN": {"J_m2": -0.04, "percent_of_the_clean_work": -0.8}}, "agreement": "The methods agree on the sign. In r²SCAN, PBEsol and RPBE it lowers the work of this parting, which isn't the easiest. They span 0.01 eV, or 4% of the largest."}}, "structure": {"about": "The lowest form at the boundary, relaxed in r²SCAN, in Å, from the guest outwards. The boundary is normal to z.", "cell": [[7.69, 6.079, 0.0], [-7.69, 6.079, 0.0], [0.0, 0.0, 27.56]], "atoms": "Pd 0.00 0.00 0.00; Ir -1.96 1.15 1.54; Ir 1.97 1.15 1.54; Ir 1.94 1.80 -0.87; Ir -1.93 -1.98 0.34; Ir -1.94 1.80 -0.87; Ir 1.93 -1.98 0.34; Ir 1.91 -0.66 -1.97; Ir -1.91 -0.66 -1.97; Ir 0.00 -2.49 -1.40; Ir 0.00 1.22 -2.61; Ir 0.00 0.64 3.23; Ir 1.92 -1.21 2.73; Ir -1.92 -1.21 2.73; Ir 0.00 -3.02 2.02; Ir 0.00 3.06 2.03; Ir -3.83 -0.03 -0.15; Ir 3.83 -0.03 -0.15; Ir 0.00 3.63 -1.37; Ir 0.00 -1.25 -3.80; Ir -1.93 4.13 0.35; Ir 1.93 4.13 0.35; Ir 3.85 -2.45 -1.38; Ir -3.85 -2.45 -1.37; Ir 1.92 -4.30 -0.88; Ir -3.84 1.20 -2.60; Ir -1.93 -4.30 -0.88; Ir 3.84 1.20 -2.61; Ir 0.00 -1.80 4.47; Ir -1.92 3.02 -3.25; Ir 1.92 3.02 -3.25; Ir -1.92 0.58 -4.41; Ir 1.92 0.58 -4.41; Ir -1.92 -3.06 -3.25; Ir 1.93 -3.06 -3.25; Ir -1.92 2.43 3.86; Ir 1.92 2.43 3.86; Ir -3.86 0.63 3.26; Ir 3.86 0.63 3.26; Ir -3.84 -3.02 2.04; Ir 3.84 -3.02 2.04; Ir -1.92 0.01 5.12; Ir 1.92 0.01 5.12; Ir 0.00 -4.88 -2.61; Ir -3.84 -1.25 -3.81; Ir 3.84 -1.25 -3.81; Ir 0.00 2.40 -5.05; Ir -1.92 -3.65 3.85; Ir 1.92 -3.65 3.85; Ir 0.00 1.82 5.69; Ir 0.00 6.06 -0.14; Ir -5.77 1.12 1.53; Ir 5.77 1.12 1.53; Ir -5.77 -0.65 -1.98; Ir 5.77 -0.65 -1.98; Ir 0.00 4.84 -3.81; Ir -3.84 -1.80 4.48; Ir 3.84 -1.80 4.48; Ir 0.00 4.28 4.48; Ir 0.00 -0.04 -6.23; Ir 0.00 -3.68 -5.04; Ir -1.92 -1.84 -5.67; Ir 1.92 -1.84 -5.66; Ir 0.00 -5.45 3.26; Ir 5.77 -1.22 2.75; Ir -5.77 -1.22 2.75; Ir -3.84 2.40 -5.04; Ir 3.84 2.40 -5.04; Ir 0.00 -0.61 6.91; Ir -1.92 -2.43 6.29; Ir 1.92 -2.43 6.29; Ir 0.00 -4.26 5.69; Ir -3.85 1.82 5.70; Ir 3.85 1.82 5.70; Ir -5.76 0.58 -4.42; Ir 5.77 0.58 -4.42; Ir -3.84 -0.04 -6.24; Ir 3.84 -0.04 -6.24; Ir -1.93 4.25 -5.66; Ir 1.93 4.25 -5.66; Ir -1.92 1.80 -6.86; Ir 1.92 1.80 -6.86; Ir -1.92 3.65 6.30; Ir 1.93 3.65 6.30; Ir -5.77 0.01 5.13; Ir 5.77 0.01 5.13; Ir 0.00 -2.46 -7.48; Ir -1.92 1.23 7.54; Ir 1.93 1.23 7.54; Ir -3.84 -0.61 6.92; Ir 3.85 -0.61 6.92; Ir 0.00 3.62 -7.47; Ir -1.92 -4.28 -6.86; Ir 1.92 -4.28 -6.86; Ir -1.92 -0.63 -8.08; Ir 1.92 -0.63 -8.08; Ir 0.00 3.02 8.11; Ir 0.00 -3.06 8.11; Ir 0.00 6.04 -6.24; Ir 0.00 1.19 -8.65; Ir -3.84 -2.46 -7.48; Ir 3.85 -2.46 -7.48; Ir 0.00 5.47 6.92; Ir -1.92 -1.22 8.74; Ir 1.92 -1.22 8.74; Ir 0.00 0.60 9.36; Ir -3.84 3.02 8.11; Ir 3.85 3.02 8.11; Ir -3.84 1.19 -8.65; Ir 3.85 1.19 -8.65; Ir -5.77 1.23 7.54; Ir 5.77 1.23 7.54; Ir 0.00 -4.89 -8.65; Ir -5.77 -0.63 -8.08; Ir 5.77 -0.63 -8.08; Ir -1.92 3.00 -9.30; Ir 1.92 3.00 -9.30; Ir -1.92 -3.08 -9.30; Ir 1.92 -3.08 -9.30; Ir 0.00 -1.22 -9.93; Ir -3.84 0.60 9.36; Ir 3.85 0.60 9.36; Ir -1.92 2.43 9.96; Ir 1.93 2.43 9.96; Ir -5.76 -1.22 8.74; Ir 5.77 -1.22 8.74; Ir 0.00 -1.84 10.53; Ir -3.84 -1.22 -9.93; Ir -1.92 0.57 -10.53; Ir 1.93 0.57 -10.53; Ir 3.85 -1.22 -9.93; Ir -1.92 -3.65 9.96; Ir 1.93 -3.65 9.96; Ir 0.00 -5.48 9.36; Ir 0.00 4.85 -9.92; Ir 0.00 2.42 -11.03; Ir -1.92 -0.03 11.18; Ir 1.93 -0.03 11.18; Ir 0.00 4.24 10.53; Ir -3.84 -1.84 10.53; Ir 3.85 -1.84 10.53; Ir 0.00 -3.66 -11.03; Ir -3.84 2.42 -11.03; Ir 3.85 2.42 -11.03; Ir 0.00 1.82 11.80; Ir -5.76 0.57 -10.52; Ir 5.77 0.57 -10.52; Ir -1.92 -1.85 -11.75; Ir 1.93 -1.85 -11.75; Ir 0.00 0.08 -12.25; Ir -3.84 1.82 11.81; Ir 3.85 1.82 11.81; Ir 0.00 -4.26 11.81; Ir -5.76 -0.03 11.18; Ir 5.77 -0.03 11.18; Ir -1.92 4.23 -11.75; Ir 1.93 4.23 -11.75; Ir -1.92 -2.46 12.40; Ir 1.93 -2.46 12.40; Ir -3.84 0.08 -12.25; Ir 3.85 0.08 -12.25; Ir 0.00 -0.62 12.91; Ir -1.92 3.61 12.40; Ir 1.93 3.61 12.40; Ir -3.84 -0.62 12.91; Ir 3.85 -0.62 12.91; Ir 0.00 -6.00 -12.25; Ir 0.00 -2.96 -13.43; Ir 0.00 3.12 -13.43; Ir -1.92 1.19 13.63; Ir 1.93 1.19 13.63; Ir 0.00 5.46 12.91; Ir -3.84 -2.96 -13.43; Ir 3.85 -2.96 -13.43; Ir -5.76 1.19 13.63; Ir 5.77 1.19 13.63"}, "run_times": ["relaxations with the learned potential PET-MAD, which propose the guest's sites, 3 runs (108 to 176 atoms): 81 to 225 s each on 16 vCPUs (AMD EPYC, Intel Xeon).", "r²SCAN relaxation, 3 runs (108 to 109 atoms): 135 to 402 s each on 8 vCPUs (AMD EPYC, Intel Xeon).", "r²SCAN single point, with a search for lower electronic states, in the DFT code, 2 runs (108 atoms): 302 to 689 s each on 16 vCPUs (AMD EPYC, AMD EPYC 9755).", "PBEsol stresses of the perfect crystal, for its lattice, in the DFT code (1 atoms): 5 s on 16 vCPUs (AMD EPYC).", "PBEsol single point, with a search for lower electronic states, in the DFT code, 2 runs (108 atoms): 196 to 270 s each on 8 vCPUs (AMD EPYC, AMD EPYC 9755).", "RPBE stresses of the perfect crystal, for its lattice, in the DFT code (1 atoms): 5 s on 16 vCPUs (AMD EPYC).", "RPBE single point, with a search for lower electronic states, in the DFT code, 2 runs (108 atoms): 175 to 230 s each on 8 vCPUs (AMD EPYC, AMD EPYC 9755).", "r²SCAN relaxation, 5 runs (176 to 177 atoms): 16 to 34 s each on one H100.", "r²SCAN relaxation, 7 runs (176 atoms): 282 to 741 s each on 16 vCPUs (AMD EPYC, AMD EPYC 9755).", "r²SCAN single point, with a search for lower electronic states, in the DFT code, 2 runs (176 atoms): 64 to 105 s each on one H200.", "r²SCAN single point, with a search for lower electronic states, in the DFT code, 8 runs (176 atoms): 66 to 133 s each on one H100.", "PBEsol single point, with a search for lower electronic states, in the DFT code, 3 runs (176 atoms): 37 to 40 s each on one H100.", "PBEsol single point, with a search for lower electronic states, in the DFT code, 2 runs (176 atoms): 25 to 36 s each on one H200.", "RPBE single point, with a search for lower electronic states, in the DFT code, 3 runs (176 atoms): 37 to 42 s each on one H100.", "RPBE single point, with a search for lower electronic states, in the DFT code, 2 runs (176 atoms): 29 to 41 s each on one H200.", "r²SCAN relaxation (176 atoms): 18 s on one H200."]}